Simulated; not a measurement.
{"formula": "PtIn6Si2O9", "space_group": "Fm-3m", "property": "lattice thermal conductivity", "of": {"temperature_K": 300}, "method": {"name": "the phonons' Boltzmann equation with three-phonon, four-phonon and isotope scattering, and wave-like tunnelling between branches, on forces from r²SCAN", "program": "The DFT code, phono3py 4.13 and FourPhonon 1.3, with our own scripts for the force constants", "known_error": "In our test of r²SCAN near 300 K on 44 crystals that are bonded in three dimensions, it lay typically 13% above single crystals' measured values and 50% above polycrystals', and one in ten was off by a factor of 2."}, "notes": ["The crystal is taken as perfectly ordered, and any mixing of its elements on one kind of site, as in a solid solution, would usually lower the conductivity, and greatly if their masses differ widely.", "The conductivity is a mean over directions, for the perfect lattice as it is at 0 K, whether or not that survives to this temperature.", "The force constants were fitted to the forces in 38 randomly displaced supercells, with Born charges found by perturbation theory with r²SCAN.", "The strongest bonds set the cubic forces' share, which says little of a loosely held atom.", "The carriers' medians are weighted by the heat that each mode carries, and that of the free path needn't be the product of the other two. These medians follow whichever modes still carry the heat, so more scattering can raise them.", "Branches are counted from the lowest at each wavevector.", "The phonons' mesh has 343 wavevectors, and a listed mode's share of the heat is that of all its equivalent wavevectors together. The modes nearest Γ also stand for the longer waves that the mesh misses, so their shares, and those of the lowest frequencies, depend on the mesh.", "Tunnelling between branches is in the conductivity, and is left out of the shares of the heat and of the medians.", "An element's sites are numbered in the order in which the structure lists them.", "Wavevectors q are in the reciprocal axes of the conventional cell.", "The values leave out spin–orbit coupling.", "The remaining notes are on the crystal's structure and ground state.", "The gap of an oxide of Zn, Cd, In or tetravalent Sn in r²SCAN is often half the real one."], "structure": {"cell": {"a": 9.959}, "sites": [["Pt", "4a", 0, 0, 0], ["In", "24e", 0.2607, 0, 0], ["Si", "8c", 0.25, 0.25, 0.25], ["O", "4b", 0.5, 0.5, 0.5], ["O", "32f", 0.3451, 0.3451, 0.3451]], "relaxed_in": "r²SCAN", "starting_structure": "a guess, made by putting other elements into another crystal's structure, and relaxing or resizing it with learned potentials"}, "values": {"conductivity_W_per_m_K": 2.8, "isotopically_pure_conductivity_W_per_m_K": 2.8, "conductivity_in_100_nm_grains_W_per_m_K": 2.1, "frequency_below_which_heat_is_carried_in_100_nm_grains_cm-1": {"50%": 60, "90%": 214}, "percent_of_heat_by_the_lowest_three_branches_in_100_nm_grains": 56, "lattice_thermal_diffusivity_mm2_per_s": 1.2, "isochoric_heat_capacity_MJ_per_m3_K": 2.36, "heat_carriers": {"median_free_path_nm": 27, "median_speed_km_per_s": 2.7, "median_lifetime_ps": 8.2, "percent_of_heat_capacity_that_carries_half_the_heat": 0.45}, "frequency_below_which_heat_is_carried_cm-1": {"50%": 48, "90%": 169}, "percent_of_heat_by_frequency_cm-1": {"0 to 25": 11, "25 to 50": 47, "50 to 75": 13, "75 to 100": 13, "100 to 125": 4, "125 to 150": 1, "150 to 175": 2, "175 to 200": 2, "200 to 225": 2, "225 to 250": 2, "over 250": 5}, "percent_of_heat_by_branch": {"1": 21, "2": 23, "3": 24, "4": 5, "5": 3, "6": 7, "7 to 54": 18}, "modes_that_carry_the_most_heat": [{"branch": 3, "at": "q = (1/7, 1/7, 1/7)", "equivalent_wavevectors": 8, "frequency_cm-1": 48, "speed_km_per_s": 5.5, "lifetime_ps": 21, "percent_of_heat": 18.1}, {"branch": 2, "at": "q = (2/7, 0, 0)", "equivalent_wavevectors": 6, "frequency_cm-1": 31, "speed_km_per_s": 3.0, "lifetime_ps": 31, "percent_of_heat": 5.9}, {"branch": 1, "at": "q = (2/7, 0, 0)", "equivalent_wavevectors": 6, "frequency_cm-1": 31, "speed_km_per_s": 3.0, "lifetime_ps": 31, "percent_of_heat": 5.9}, {"branch": 1, "at": "q = (1/7, 1/7, 1/7)", "equivalent_wavevectors": 8, "frequency_cm-1": 23, "speed_km_per_s": 2.7, "lifetime_ps": 25, "percent_of_heat": 5.3}, {"branch": 2, "at": "q = (1/7, 1/7, 1/7)", "equivalent_wavevectors": 8, "frequency_cm-1": 23, "speed_km_per_s": 2.7, "lifetime_ps": 25, "percent_of_heat": 5.3}, {"branch": 3, "at": "q = (2/7, 0, 0)", "equivalent_wavevectors": 6, "frequency_cm-1": 49, "speed_km_per_s": 4.8, "lifetime_ps": 9.1, "percent_of_heat": 4.2}, {"branch": 4, "at": "q = (2/7, 2/7, 0)", "equivalent_wavevectors": 12, "frequency_cm-1": 73, "speed_km_per_s": 4.6, "lifetime_ps": 6.0, "percent_of_heat": 4.1}, {"branch": 2, "at": "q = (3/7, 1/7, 1/7)", "equivalent_wavevectors": 24, "frequency_cm-1": 47, "speed_km_per_s": 2.4, "lifetime_ps": 11, "percent_of_heat": 3.9}], "heat_capacity_weighted_anharmonic_linewidth_percent_of_frequency": 3.5, "cubic_forces_at_classical_thermal_displacements_percent_of_harmonic": 13, "four_phonon_percent_of_heat_carrying_phonons_scattering": 13, "tunnelling_percent_of_conductivity": 14}, "ground_state": {"method": "r²SCAN", "program": "dft", "energy_above_hull_meV_per_atom": 0, "magnetic_order": "none"}, "notes_on_the_results": {"notes": ["The conductivity would be 14% higher without four-phonon scattering, and unchanged in the relaxation-time approximation.", "Our own correction for the longest sound waves, which phono3py's mesh samples poorly, gives 18% of the conductivity.", "The grains' walls are taken to scatter every phonon. The conductivity in grains includes 0.38 W/(m K) of tunnelling, which was calculated again with the walls' scattering added to the modes' widths.", "Tunnelling isn't calculated again for the mean values without four-phonon scattering and with one isotope of each element, but is held at 0.38 W/(m K).", "By the fitted force constants, the lowest optical mode at Γ is 67 cm⁻¹, with 98% of its kinetic energy on In; and the lowest mode of the waves that double the cell, at X, is 55 cm⁻¹, moving the atoms mostly across the wavevector, with 48% of its kinetic energy on In, 34% on Pt and 16% on O (13% on O2). A mode can be low because its atoms are heavy, so these shares needn't show which atom is held most loosely.", "A separate calculation of its harmonic spectrum, by frozen waves, found no imaginary mode at its own wavevectors."]}, "run_times": {"this_property": ["Drawing of randomly displaced supercells: 1 s on 4 vCPUs (AMD EPYC).", "r²SCAN single point, 24 runs: from 15 s (72 atoms, 2 k-points) to 38 s (90 atoms, 2 k-points) on 4 vCPUs (AMD EPYC), summing to 8.9 min.", "r²SCAN single point, 18 runs: from 10 s (72 atoms, 4 k-points) to 26 s (90 atoms, 2×2×2 k-mesh) on 16 vCPUs (AMD EPYC), summing to 4.3 min.", "r²SCAN DFPT permittivity and Born charges with their ground state (18 atoms, 4×4×4 k-mesh, further k-points of its own for the field's response): 15 s on 16 vCPUs (AMD EPYC).", "phono3py and FourPhonon, phonon Boltzmann transport with three-phonon scattering and randomly sampled four-phonon processes, after a fit of force constants to given forces (18 atoms, 343 three-phonon q-points): 42 s on 16 vCPUs (Intel Xeon).", "Together these used 2.0 vCPU-hours."]}}